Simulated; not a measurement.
{"material": "P3₁21 BiPO₄(10-10) on Cmcm InI(001)", "family": "junctions of semiconductors and insulators", "design": {"substrate": "InI", "film": "BiPO4", "fit": 1}, "method": "One abrupt interface between two stoichiometric slabs in vacuum, at 0 K, with the film strained to the substrate. Indices are on the axes of each space group's standard setting. Each crystal was relaxed beforehand in r²SCAN+rVV10 in VASP. The learned potential PET-MAD ranked its faces and endings, and with D3 chose the arrangement, and but for magnetic metals and some other magnets set the film's thinning and inner displacements and each slab's far face, which DFT holds as they are. r²SCAN+rVV10 in our DFT code (PAW, 480 eV, dipole correction) relaxed up to 6 Å on each side of the interface, and the same atoms of each slab alone, for up to three pairs of endings. The values are those of the pair with the highest work of separation less the cost of its two cuts, which is the potential's less what the bare slabs gain in DFT. A further search with PET-MAD and D3 then tried BiPO₄(10-10) with further neutral cuts. Its best pair of endings was relaxed in the same way, with its next if that was within 0.5 J/m², unless the potential put them over 1.5 J/m² behind the first search's best. They're ranked against single points of the first search's leading pair on that build, whose relaxed bare substrate they use where they share it. In that ranking the cuts' costs are from the bare slabs' DFT energies. Any lead of under 0.4 J/m² then counts as a tie, as does one against a further pair that rests on the cost of a slab whose two faces are unlike. Band edges are those of the unstrained bulk crystals in HSE06, plus any spin–orbit shift, lined up by the atoms' potentials in each slab's middle, and followed to the interface along any field there. The spin–orbit shifts of BiPO₄ are HSE06's own, on that build. They're how far the whole zone's edges move, against the mean potential, when the coupling is turned on. The spin–orbit shifts of InI are from r²SCAN in VASP.", "check_against_measurements": {"summary": "The valence offsets were compared with published measurements on 103 pairs, whatever face was measured, and the conduction offsets on 40, many of them derived from measured gaps. They were 0.91 and 0.93 eV off (root mean square). Half of the valence offsets were within 0.38 eV, but 19 missed by over 1 eV, and the worst by 3.9 eV. Sorted afterwards, those with a face that is said to be made neutral by a partly filled plane, or with a warning of a field, did no better than predicting no change, and those with a gap of over 6 eV were about 1.2 eV off. The work and the dipole are unchecked. About a fifth of the library was added after this comparison: most of its magnets, ordered alloys and semimetals, every crystal of over 24 atoms, and those with Pr, Nd or a noble gas.", "properties": {"valence offset": {"bar": "missed, with a mean error in a change of 0.92 eV, against a bar of 0.35 and 1.76 for predicting no change", "least_change_taken_as_resolved": "0.95 eV"}, "conduction offset": {"bar": "missed, with a mean error in a change of 0.70 eV, against a bar of 0.35 and 1.42 for predicting no change", "least_change_taken_as_resolved": "0.95 eV"}}}, "known_limit": "Our DFT code often warns that a k-mesh, which is shifted off Γ, lacks the crystal's symmetry. For 107 bulk crystals with that warning, the HSE06 gaps were within 0.1 eV of VASP's. Its effect on the slabs is untested.", "warnings": ["Nothing tests how far the two crystals would react in time, or whether this interface could be grown. Other faces, endings or oxygen contents can give very different values."], "caution": "Some of these results are doubtful; see the notes after them.", "substrate": {"formula": "InI", "space_group": "Cmcm", "lattice_lengths_A": [4.852, 12.628, 4.711], "face": "(001)", "cells_in_the_ending": 1, "outer_planes_before_relaxing": "InI, InI at 2.4 Å", "on_the_relaxed_bare_face": "each element's outermost atom lies at a depth of 0.0 Å for I and 0.1 Å for In", "hse06_gap_eV": 1.36, "r2scan_rvv10_gap_without_spin_orbit_coupling_eV": 1.26, "spin_orbit_coupling_included": true, "bare_ionisation_energy_eV": 4.97, "bare_electron_affinity_eV": 3.61}, "film": {"formula": "BiPO4", "space_group": "P3_121", "lattice_lengths_A": [6.953, 6.953, 6.444], "face": "(10-10)", "cells_in_the_ending": 1, "outer_planes_before_relaxing": "O, O₂ at 0.9 Å, BiP at 1.3 Å, BiO₂ at 1.6 Å", "on_the_relaxed_bare_face": "each element's outermost atom lies at a depth of 0.0 Å for O, 1.1 Å for P and 1.3 Å for Bi", "note": "The lattice lengths are the unstrained crystal's, and the bare levels the strained film's.", "hse06_gap_eV": 4.91, "r2scan_rvv10_gap_without_spin_orbit_coupling_eV": 4.89, "spin_orbit_coupling_included": true, "bare_ionisation_energy_eV": 8.57, "bare_electron_affinity_eV": 3.67}, "fit": "2 cells of BiPO₄(10-10) on 3 of InI(001), with [1-213] along [310], in 91.9 Å² and 168 atoms; the film is strained by +4.7% and −2.0% in the plane and −0.8% along its normal", "values": {"valence_offset_eV": -3.17, "conduction_offset_eV": 0.38, "work_of_separation_J_per_m2": 0.58, "shortest_distance_across_A": 2.38, "interface_dipole_eV": 0.43, "alignment": "straddling (type I), with the lower conduction edge in InI and the higher valence edge in InI"}, "standard_errors": {"work_of_separation_J_per_m2": 0.04, "valence_offset_eV": 0.01, "conduction_offset_eV": 0.01, "interface_dipole_eV": 0.05}, "definitions": {"valence_offset_eV": "The film's valence edge less the substrate's.", "conduction_offset_eV": "The film's conduction edge less the substrate's.", "work_of_separation_J_per_m2": "The energy to part the interface into two relaxed slabs, with the film still strained.", "shortest_distance_across_A": "The shortest distance between an atom of the substrate and one of the film.", "interface_dipole_eV": "How far joining raises the film's levels against the substrate's, from where a common vacuum level puts them.", "standard_errors": "Rough allowances for tied endings, a field in a slab, charge in r²SCAN's bands or a semimetal's gap on the k-mesh. They aren't statistical, and leave out the method's own error."}, "search": ["the learned potential PET-MAD, with D3's dispersion, relaxed 32 placings in its first search and 32 more in its further one, and has a work of separation of 0.68 J/m² for the reported placing", "InI ends, before relaxing and in one cell of its face, in InI, InI at 2.4 Å", "BiPO₄ ends, before relaxing and in one cell of its face, in O, O₂ at 0.9 Å, BiP at 1.3 Å, BiO₂ at 1.6 Å", "BiPO₄ is chiral, and the search may have laid it in either hand"], "other_endings": ["in the same DFT with BiPO₄ ending in O₂, BiP at 0.9 Å, O₂ at 1.8 Å, O at 2.4 Å, which ranks 0.09 J/m² behind: valence offset −3.18 eV, conduction offset +0.36 eV, dipole +0.54 eV and work of separation 0.49 J/m², with a bare ionisation energy of 8.70 eV for BiPO₄ and O–In nearest across (its joined cell's furthest atom, of I, moved 0.98 Å; less sure, for a field in a slab)", "in the same functional, on the earlier build, with BiPO₄ ending in O, BiO at 0.8 Å, PO at 1.3 Å, O at 2.4 Å (the cut goes through a plane of Bi₂PO₂, and leaves it partly filled, with BiPO), which ranks 0.64 J/m² behind: valence offset −3.22 eV, conduction offset +0.33 eV, dipole +0.62 eV and work of separation 0.21 J/m², with a bare ionisation energy of 8.81 eV for BiPO₄ and O–In nearest across (its joined cell's furthest atom, of In, moved 2.06 Å; less sure, for a field in a slab, a rearranged joined cell, a rearranged bare slab and the start of a reaction or of mixing)"], "bonding": "shortest distance across 2.38 Å (O–In, the film's atom first); contacts within 1.17 times their covalent radii and 0.7 Å of both atoms' shortest: O–In 1.1 per nm² at 2.38 Å, Bi–I 3.3 per nm² at 3.16–3.28 Å", "structure": {"cell_A": [[7.278, 6.314, 0.0], [-7.278, 6.314, 0.0], [0.0, 0.0, 53.76]], "symbols": "In I In I In I In I In I In I In I In I In I In I In I In I In I In I In I In I In I In I In I In I In I In I In I In I In I In I In I In I In I In I O O Bi P O O O O O P Bi O O Bi P O O O O O Bi P O O O O O P Bi O O Bi P O O O O O Bi P O O O O O P Bi O O Bi P O O O O O Bi P O O O O O P Bi O O Bi P O O O O O Bi P O O O O O P Bi O O Bi P O O O O O Bi P O O O O O P Bi O O Bi P O O O", "substrate_atoms": 60, "positions_from_the_learned_potential_A": [[-0.01, 11.12, 6.87], [-0.0, 7.94, 6.77], [2.44, 7.49, 9.02], [-4.86, 4.38, 9.11], [-0.0, 11.37, 11.51], [0.0, 8.16, 11.51], [2.43, 7.57, 13.86], [-4.85, 4.47, 13.86], [-0.0, 11.37, 16.22], [0.0, 8.16, 16.22], [2.43, 7.57, 18.57], [-4.85, 4.47, 18.57], [-0.0, 11.37, 20.93], [0.0, 8.16, 20.93], [2.43, 7.57, 23.29], [-4.85, 4.47, 23.29], [-0.02, 11.5, 25.84], [0.11, 8.12, 25.57], [2.54, 7.56, 28.12], [-5.05, 4.54, 28.15], [2.42, 4.8, 6.87], [-4.86, 7.94, 6.77], [-2.41, 7.49, 9.02], [4.85, 4.38, 9.11], [2.43, 5.06, 11.51], [-4.85, 8.16, 11.51], [-2.43, 7.57, 13.86], [4.85, 4.47, 13.86], [2.43, 5.06, 16.22], [-4.85, 8.16, 16.22], [-2.43, 7.57, 18.57], [4.85, 4.47, 18.57], [2.43, 5.06, 20.93], [-4.85, 8.16, 20.93], [-2.43, 7.57, 23.29], [4.85, 4.47, 23.29], [2.49, 4.99, 25.76], [-4.88, 8.13, 25.48], [-2.29, 7.21, 27.81], [-2.35, 10.49, 27.94], [-2.43, 4.8, 6.87], [4.85, 7.94, 6.77], [0.01, 1.18, 9.02], [-0.0, 4.38, 9.11], [-2.43, 5.06, 11.51], [4.85, 8.16, 11.51], [0.0, 1.26, 13.86], [-0.0, 4.47, 13.86], [-2.43, 5.06, 16.22], [4.85, 8.16, 16.22], [0.0, 1.26, 18.57], [-0.0, 4.47, 18.57], [-2.43, 5.06, 20.93], [4.85, 8.16, 20.93], [0.0, 1.26, 23.29], [-0.0, 4.47, 23.29], [-2.45, 5.01, 25.52], [4.84, 8.16, 25.5], [-0.13, 1.22, 28.23], [0.13, 4.54, 28.39], [-2.84, 5.73, 46.93], [2.84, 3.64, 46.99], [-3.84, 7.83, 45.99], [-3.68, 4.7, 46.2], [2.63, 5.63, 45.35], [-2.84, 3.77, 45.21], [1.61, 8.02, 44.73], [-2.75, 7.71, 44.01], [-0.13, 3.35, 43.85], [1.14, 2.54, 43.51], [1.39, 5.66, 43.34], [-1.4, 5.72, 43.23], [2.23, 3.55, 43.11], [-2.24, 3.62, 43.09], [-2.51, 6.71, 42.84], [-3.78, 5.88, 42.56], [0.9, 7.84, 42.4], [-2.1, 7.57, 41.65], [0.82, 5.51, 41.12], [-0.86, 3.58, 41.0], [-0.34, 7.73, 40.23], [-0.02, 4.6, 40.21], [-0.95, 5.57, 39.45], [0.89, 3.77, 39.3], [-2.06, 7.96, 38.75], [0.89, 7.7, 38.02], [3.47, 9.6, 37.87], [-2.5, 2.52, 37.56], [-2.24, 5.69, 37.34], [2.26, 5.7, 37.24], [-1.42, 3.56, 37.22], [1.39, 3.55, 37.12], [1.14, 6.7, 36.88], [-0.11, 5.85, 36.6], [-2.68, 7.84, 36.4], [1.54, 7.57, 35.68], [-2.82, 5.51, 35.14], [2.78, 3.58, 35.02], [-3.91, 7.72, 34.33], [-3.6, 4.55, 34.24], [2.72, 5.51, 33.43], [-2.64, 3.68, 33.42], [1.64, 7.74, 32.64], [-2.37, 7.68, 32.35], [0.18, 3.16, 31.75], [1.45, 2.36, 31.37], [1.6, 5.6, 31.41], [-1.0, 5.67, 31.6], [2.56, 3.4, 31.17], [-2.01, 3.43, 31.3], [-2.09, 6.68, 31.22], [-3.33, 5.82, 30.85], [1.38, 7.72, 30.23], [-1.71, 7.58, 30.02], [4.44, 5.73, 46.93], [2.84, 9.96, 46.99], [3.44, 7.83, 45.99], [3.6, 4.7, 46.2], [-4.64, 5.63, 45.35], [-2.84, 10.09, 45.21], [1.61, 1.7, 44.73], [4.53, 7.71, 44.01], [-0.13, 9.67, 43.85], [1.14, 8.86, 43.51], [-5.89, 5.66, 43.34], [5.88, 5.72, 43.23], [2.23, 9.87, 43.11], [-2.24, 9.94, 43.09], [4.76, 6.71, 42.84], [3.5, 5.88, 42.56], [0.9, 1.52, 42.4], [5.18, 7.57, 41.65], [0.82, 11.83, 41.12], [-0.86, 9.9, 41.0], [-0.34, 1.42, 40.23], [-0.02, 10.91, 40.21], [6.33, 5.57, 39.45], [0.89, 10.09, 39.3], [5.22, 7.96, 38.75], [0.89, 1.39, 38.02], [3.47, 3.29, 37.87], [-2.5, 8.83, 37.56], [5.03, 5.69, 37.34], [-5.01, 5.7, 37.24], [-1.42, 9.87, 37.22], [1.39, 9.87, 37.12], [-6.14, 6.7, 36.88], [-0.11, 12.16, 36.6], [4.6, 7.84, 36.4], [-5.74, 7.57, 35.68], [4.46, 5.51, 35.14], [2.78, 9.9, 35.02], [3.33, 7.71, 34.33], [3.65, 4.57, 34.24], [-4.5, 5.48, 33.39], [-2.69, 10.06, 33.36], [-5.45, 7.69, 32.52], [4.89, 7.66, 32.21], [0.2, 9.59, 31.57], [1.45, 8.69, 31.43], [-5.48, 5.57, 31.31], [6.15, 5.68, 31.22], [2.64, 9.67, 31.34], [-2.05, 9.79, 31.2], [5.04, 6.71, 30.99], [3.73, 5.91, 30.76], [1.26, 1.42, 30.17], [5.34, 7.67, 29.82]], "relaxed_positions_A": [[-0.01, 11.12, 6.87], [-0.0, 7.94, 6.77], [2.44, 7.49, 9.02], [-4.86, 4.38, 9.11], [0.0, 11.37, 11.51], [0.0, 8.16, 11.51], [2.43, 7.57, 13.86], [-4.85, 4.47, 13.86], [0.0, 11.37, 16.22], [0.0, 8.16, 16.22], [2.43, 7.57, 18.57], [-4.85, 4.47, 18.57], [0.0, 11.37, 20.93], [0.0, 8.16, 20.93], [2.43, 7.57, 23.29], [-4.85, 4.47, 23.29], [-0.07, 11.44, 25.74], [0.1, 8.14, 25.64], [2.51, 7.54, 28.07], [-5.17, 4.59, 28.29], [2.42, 4.8, 6.87], [-4.86, 7.94, 6.77], [-2.41, 7.49, 9.02], [4.85, 4.38, 9.11], [2.43, 5.06, 11.51], [-4.85, 8.16, 11.51], [-2.43, 7.57, 13.86], [4.85, 4.47, 13.86], [2.43, 5.06, 16.22], [-4.85, 8.16, 16.22], [-2.43, 7.57, 18.57], [4.85, 4.47, 18.57], [2.43, 5.06, 20.93], [-4.85, 8.16, 20.93], [-2.43, 7.57, 23.29], [4.85, 4.47, 23.29], [2.49, 4.98, 25.67], [-4.9, 8.15, 25.53], [-2.36, 7.24, 27.83], [-2.36, 10.52, 28.0], [-2.43, 4.8, 6.87], [4.85, 7.94, 6.77], [0.01, 1.18, 9.02], [-0.0, 4.38, 9.11], [-2.43, 5.06, 11.51], [4.85, 8.16, 11.51], [0.0, 1.26, 13.86], [0.0, 4.47, 13.86], [-2.43, 5.06, 16.22], [4.85, 8.16, 16.22], [0.0, 1.26, 18.57], [0.0, 4.47, 18.57], [-2.43, 5.06, 20.93], [4.85, 8.16, 20.93], [0.0, 1.26, 23.29], [0.0, 4.47, 23.29], [-2.46, 5.02, 25.43], [4.83, 8.2, 25.58], [-0.14, 1.2, 28.23], [0.27, 4.61, 28.54], [-2.8, 5.72, 46.99], [2.88, 3.64, 47.05], [-3.8, 7.82, 46.05], [-3.64, 4.69, 46.26], [2.68, 5.62, 45.41], [-2.79, 3.77, 45.27], [1.65, 8.01, 44.79], [-2.7, 7.71, 44.07], [-0.08, 3.35, 43.91], [1.19, 2.54, 43.57], [1.43, 5.65, 43.4], [-1.36, 5.71, 43.29], [2.28, 3.55, 43.17], [-2.19, 3.62, 43.15], [-2.47, 6.7, 42.9], [-3.73, 5.88, 42.62], [0.95, 7.83, 42.45], [-2.06, 7.57, 41.71], [0.86, 5.51, 41.18], [-0.81, 3.58, 41.06], [-0.29, 7.73, 40.29], [0.03, 4.6, 40.27], [-0.9, 5.56, 39.51], [0.93, 3.77, 39.35], [-2.01, 7.95, 38.8], [0.93, 7.7, 38.08], [3.52, 9.6, 37.93], [-2.46, 2.51, 37.62], [-2.2, 5.69, 37.39], [2.31, 5.7, 37.29], [-1.37, 3.55, 37.27], [1.43, 3.55, 37.17], [1.19, 6.7, 36.94], [-0.07, 5.84, 36.66], [-2.64, 7.83, 36.45], [1.58, 7.57, 35.73], [-2.78, 5.51, 35.2], [2.83, 3.58, 35.08], [-3.89, 7.71, 34.29], [-3.56, 4.55, 34.29], [2.75, 5.53, 33.51], [-2.61, 3.68, 33.46], [1.62, 7.81, 32.78], [-2.41, 7.66, 32.4], [0.17, 3.16, 31.79], [1.44, 2.35, 31.46], [1.56, 5.57, 31.39], [-1.01, 5.67, 31.64], [2.55, 3.39, 31.23], [-2.02, 3.43, 31.32], [-2.1, 6.69, 31.25], [-3.33, 5.81, 30.87], [1.39, 7.69, 30.35], [-1.72, 7.62, 30.09], [4.48, 5.72, 46.99], [2.88, 9.95, 47.05], [3.48, 7.82, 46.05], [3.64, 4.69, 46.26], [-4.6, 5.62, 45.41], [-2.79, 10.08, 45.27], [1.65, 1.7, 44.79], [4.57, 7.71, 44.07], [-0.08, 9.66, 43.91], [1.19, 8.85, 43.57], [-5.84, 5.65, 43.4], [5.92, 5.71, 43.29], [2.28, 9.86, 43.17], [-2.19, 9.93, 43.15], [4.81, 6.7, 42.9], [3.54, 5.88, 42.62], [0.95, 1.52, 42.45], [5.22, 7.57, 41.71], [0.86, 11.82, 41.18], [-0.81, 9.89, 41.06], [-0.29, 1.42, 40.29], [0.03, 10.91, 40.27], [6.38, 5.56, 39.51], [0.93, 10.08, 39.35], [5.26, 7.95, 38.8], [0.93, 1.38, 38.08], [3.52, 3.28, 37.93], [-2.46, 8.83, 37.62], [5.08, 5.69, 37.39], [-4.97, 5.7, 37.29], [-1.37, 9.86, 37.27], [1.43, 9.86, 37.17], [-6.09, 6.7, 36.94], [-0.07, 12.16, 36.66], [4.64, 7.83, 36.45], [-5.7, 7.57, 35.73], [4.5, 5.51, 35.2], [2.83, 9.89, 35.08], [3.34, 7.7, 34.3], [3.69, 4.57, 34.28], [-4.45, 5.49, 33.45], [-2.67, 10.06, 33.39], [-5.47, 7.74, 32.65], [4.87, 7.64, 32.24], [0.22, 9.61, 31.59], [1.46, 8.69, 31.51], [-5.5, 5.55, 31.28], [6.16, 5.68, 31.21], [2.66, 9.66, 31.4], [-2.04, 9.82, 31.19], [5.02, 6.7, 31.01], [3.73, 5.86, 30.81], [1.27, 1.38, 30.27], [5.28, 7.68, 29.85]], "largest_force_eV_per_A": 0.178}, "notes_on_the_results": {"warnings": ["The slab of BiPO₄ carries a field, by which its levels are put 0.26 eV higher at the interface than in its middle. The values are less sure for that.", "Another arrangement ties with the reported one, so its values could have come first.", "The comparison with measurements was made on an earlier build than this pair's runs, and wasn't repeated on theirs.", "The comparison with measurements had no search of the whole zone, and took every spin–orbit shift from r²SCAN, so it doesn't test how the edges of InI and BiPO₄ are found here."]}, "run_times": ["structure search with the learned potential PET-MAD and D3 (168 atoms): 638 s on 16 vCPUs (AMD EPYC).", "r²SCAN+rVV10 potentials and edges of a bulk crystal in our DFT code, 2 runs (4 to 18 atoms): 4 to 7 s each on 16 vCPUs (AMD EPYC).", "HSE06 band edges of a bulk crystal in our DFT code, 2 runs (4 to 18 atoms): 8 to 23 s each on 16 vCPUs (AMD EPYC).", "r²SCAN+rVV10 relaxation of a slab in our DFT code, 3 runs (60 to 168 atoms): 46 to 829 s each on 16 vCPUs (AMD EPYC, Intel Xeon).", "r²SCAN+rVV10 single point of a slab in our DFT code, 3 runs (60 to 168 atoms): 24 to 214 s each on 16 vCPUs (AMD EPYC, Intel Xeon).", "structure search with the learned potential PET-MAD and D3 (168 atoms): 860 s on 16 vCPUs (AMD EPYC).", "r²SCAN+rVV10 single point of a slab in our DFT code, 3 runs (168 atoms): 91 to 279 s each on 16 vCPUs (AMD EPYC, Intel Xeon).", "r²SCAN+rVV10 single point of a slab in our DFT code, 4 runs (60 to 108 atoms): 40 to 180 s each on 8 vCPUs (AMD EPYC, Intel Xeon).", "potentials and band edges of a bulk crystal in our DFT code, in r²SCAN+rVV10, 2 runs (4 to 18 atoms): 4 to 7 s each on 16 vCPUs (AMD EPYC).", "r²SCAN+rVV10 relaxation of a slab in our DFT code, 2 runs (168 atoms): 442 to 787 s each on 32 vCPUs (AMD EPYC, Intel Xeon).", "r²SCAN+rVV10 relaxation of a slab in our DFT code, 2 runs (108 atoms): 80 to 158 s each on 16 vCPUs (AMD EPYC, Intel Xeon).", "energies of bare slabs, with their faces cut and relaxed, in the learned potential PET-MAD with D3, 2 runs (108 atoms): 98 to 115 s each on 4 vCPUs (AMD EPYC).", "HSE06 band edges of InI, at listed points and over the zone, in our DFT code (4 atoms): 10 s on 16 vCPUs (AMD EPYC).", "HSE06 band edges of BiPO₄, at listed points and over the zone, in our DFT code (18 atoms): 28 s on 16 vCPUs (AMD EPYC).", "HSE06 band edges of BiPO₄ over the zone, without and with spin–orbit coupling, each started from r²SCAN, in our DFT code (18 atoms): 442 s on 16 vCPUs (Intel Xeon)."]}